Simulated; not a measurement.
{"formula": "V4SiTe4", "space_group": "Pbam", "property": "altermagnetism and spin splitting", "method": {"name": "r²SCAN+rVV10", "program": "dft", "known_error": "Its classing of a given order agreed with a second analysis for all 137 antiferromagnets in our tests, so it is as sure as the calculated order and structure."}, "notes": ["In the calculated order, spins are opposed in all of the V1–V4 pairs at 2.82 Å and in all of the V1–V3 pairs at 2.83 Å. An element's sites are numbered as they come in the structure. The real crystal's pattern can be another.", "The values leave out spin–orbit coupling."], "caution": "The crystal's structure or ground state is in some doubt; see the notes after the results.", "structure": {"cell": {"a": 10.258, "b": 17.781, "c": 4.575}, "sites": [["V", "4g", 0.0581, 0.1171, 0], ["V", "4g", 0.2045, 0.9679, 0], ["V", "4h", 0.1032, 0.894, 0.5], ["V", "4h", 0.1847, 0.0605, 0.5], ["Si", "4e", 0, 0, 0.25], ["Te", "4g", 0.178, 0.8177, 0], ["Te", "4g", 0.1788, 0.6039, 0], ["Te", "4h", 0.0965, 0.2036, 0.5], ["Te", "4h", 0.1485, 0.4424, 0.5]], "relaxed_in": "r²SCAN+rVV10", "starting_structure": "a guess, made by putting other elements into another crystal's structure, and relaxing or resizing it with learned potentials"}, "values": {"is_altermagnet": false, "largest_spin_moment_within_a_sphere_μB": 0.59}, "ground_state": {"method": "r²SCAN+rVV10", "program": "dft", "energy_above_hull_meV_per_atom": 51, "magnetic_order": "antiferromagnetic", "kind_of_order_is_decided_in_this_method": false}, "notes_on_the_results": {"notes": ["It isn't an altermagnet, since an inversion takes one spin's atoms to the other's, which makes the two spins' bands the same at every k-point. None of the orders that were searched is one.", "The remaining notes are on the crystal's structure and ground state.", "The magnetic order is undecided, since the lowest states are too close to rank with confidence. DFT often gives a metal weak moments that the real one lacks, so this one's may not be real."]}}